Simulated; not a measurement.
{"formula": "Rb2KLuI6", "space_group": "Fm-3m", "property": "orbital make-up of the electronic states", "method": {"name": "r²SCAN+rVV10, with Löwdin's projections of the states", "program": "our DFT code", "known_error": "In our tests on 61 crystals, our DFT code and VASP agreed within 0.05 eV on a centre and 1 point on a share nine times in ten, but another choice of orbitals often changes a share by 10 to 60% of itself, and typically moves a centre by 0.1 eV, or by 0.3 for an early metal's d and 0.7 for a metal's p."}, "notes": ["Our DFT code projects the states on free atoms' orbitals, made orthogonal by Löwdin's method, and our own script averages over energy, so counts and shares are approximate.", "A shell's centre is the mean energy of the middle 80% of its filled states, over all its element's atoms, and its marks are the means around their 10% and 90% points. Its count includes its share of the bonds, so a formally empty shell has one too.", "Energies are from the valence-band top, and states are counted down to −12 eV, or −17 for Rb 4p, K 3p, Lu 5d and I 5p. A shell may have gaps between its marks, so its centre is a mean and needn't be a level. Weight in a distant band can pull a mark far out, and the centre too.", "The shares of the highest filled and the lowest empty state are means over any states that are degenerate with them. Those within 0.3 eV can differ, since a flatter band nearby can outweigh that state.", "The rest of the states lies in shells that aren't named, such as most elements' outer s, or in no orbital, as between the atoms. Most metals' empty p shells aren't projected on, so their neighbours' counts and shares take in part of that weight.", "The d shell of Lu is wide enough to take in part of the neighbours' states, so its weight in the filled states can be too high.", "r²SCAN puts Lu's filled 4f levels too high, so their centre is too shallow.", "These states are calculated without spin–orbit coupling, which would split I 5p, Lu 4f and Rb 4p.", "The remaining notes are on the crystal's structure and ground state.", "The gap of a halide in r²SCAN+rVV10 is typically 25 to 35% too narrow, by our tests.", "With spin–orbit coupling a gap in r²SCAN+rVV10 is usually too narrow, so it needn't be nearer the real one than the gap without."], "values": {"filled_shells": {"Rb 4p": {"electrons_per_atom": 6.0, "centre_eV": -10.59, "lower_mark_eV": -10.6, "upper_mark_eV": -10.6}, "K 3p": {"electrons_per_atom": 6.0, "centre_eV": -12.69, "lower_mark_eV": -12.7, "upper_mark_eV": -12.2}, "Lu 5d": {"electrons_per_atom": 1.9, "centre_eV": null, "lower_mark_eV": null, "upper_mark_eV": -1.5}, "Lu 4f": {"electrons_per_atom": 14.0, "centre_eV": -4.11, "lower_mark_eV": -4.2, "upper_mark_eV": -4.1}, "I 5p": {"electrons_per_atom": 5.5, "centre_eV": -1.16, "lower_mark_eV": -2.2, "upper_mark_eV": -0.3}}, "shares_within_0.3_eV_of_the_valence_band_top_percent": {"I 5p": 99}, "shares_within_0.3_eV_of_the_conduction_band_bottom_percent": {"Lu 5d": 69, "I 5p": 8, "the rest": 24}, "shares_of_the_highest_filled_state_percent": {"I 5p": 100}, "shares_of_the_lowest_empty_state_percent": {"Lu 5d": 69, "I 5p": 10, "the rest": 21}}, "structure": {"cell": {"a": 12.381}, "sites": [["Rb", "8c", 0.25, 0.25, 0.25], ["K", "4a", 0, 0, 0], ["Lu", "4b", 0.5, 0.5, 0.5], ["I", "24e", 0.2627, 0, 0]], "relaxed_in": "r²SCAN+rVV10", "starting_structure": "a guess, made by putting other elements into a known structure and scaling its cell"}, "ground_state": {"method": "r²SCAN+rVV10", "program": "our DFT code", "energy_above_hull_meV_per_atom": 74, "magnetic_order": "none"}, "notes_on_the_results": {"notes": ["Part of Lu 5d lies far down, among the s bands, which pull its lower mark down to −11.2 eV, and can pull its centre too, which comes out at −2.76 eV, so neither is given as a value.", "The highest energy at which Rb 4p holds most of the states is −10.51 eV, and the next band begins 6.35 eV above that. The highest energy at which K 3p holds most of the states is −12.66 eV, and the next band begins 0.90 eV above that."]}, "run_times": {"this_property": ["Our DFT code, r²SCAN+rVV10 single point with density of states (10 atoms, 4×4×4 k-mesh, 8×8×8 k-mesh for the density of states): 20 s on 16 vCPUs (Intel Xeon)."]}}